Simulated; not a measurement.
{"title": "Br dissolved in Pt, between its sites and at its vacancies", "series": ["Br in elemental metals, at vacancies", "Br in elemental metals, between the sites", "Light impurities in Pt, at vacancies", "Light impurities in Pt, between the sites"], "method": "Plane-wave PAW DFT in VASP 6.6.1, in a neutral periodic cell of the ideal crystal, of fixed size, with no spin–orbit coupling. The supercells have no spin, though PBEsol tested the guest's main structures for a moment. The learned potentials PET-OMat-S 1.0 and PET-MAD-S 1.6 proposed structures and shaped the optimiser's steps, and give none of the values. r²SCAN relaxed them with quicker settings: a coarse 2×2×2 k-mesh, a smearing of 0.2 eV, a cutoff of 400 eV, and softer PAW datasets, some with fewer semicore shells. Those also gave the guest's force constants, by central differences with the host held still. Its final energies are single points at 500 eV, with the recommended or harder datasets, on a 5×5×5 mesh in the coarse mesh's density (Harris's energy), extrapolated from a smearing of 0.1 eV to none. For those each structure was given any symmetry that it had within 0.1 Å, and stretched to those datasets' lattice, which was relaxed at 800 eV. r²SCAN+rVV10, PBEsol and RPBE gave single points at those structures on the coarse mesh, stretched to each one's own lattice (for r²SCAN+rVV10 only to first order, by the pressure), and take r²SCAN's correction for the mesh and its force constants. Each relaxed its own gases and elements.", "search": "Each potential relaxed the guest from starts all over the crystal and within 2.8 Å of each vacancy, and shook the lowest forms. r²SCAN screened the unlike low ones by single points, and relaxed the likeliest. A lower form can be missed, and the guest meets no other defect or guest. Twenty random cases were searched again, harder and from another seed but with the same potentials. They gave no lower interstitial, and one trap that was 0.04 eV lower. ", "definitions": "A solution energy is that of putting one guest atom in the crystal, in the lowest form found, and is positive where that costs energy. It's static unless it has the zero-point energies, of the guest and the gas alone. At a vacancy the guest may take the empty site or lie beside it, and the removed atom joins the host. A binding energy is that gained when an interstitial guest meets a vacancy that is already there. A solubility is the guests per host atom in equilibrium with 1 bar of each named gas, for an ideal gas and guests that don't meet. Above about −2 it only says how far the guest's activity must fall for the solution to be dilute, and any compound that the guest forms with the host would cap it. Values at a temperature count the guest's own harmonic vibrations and its equivalent places, but not the host's vibrations, expansion, melting or changes of phase, which can be worth a decade or two. A relaxation volume is the defect's swelling of the crystal at a fixed shape: the rise in the cell's pressure times its volume, over the bulk modulus for an even scaling of the perfect crystal. A free crystal's can differ much where the crystal is anisotropic or its atoms shift under pressure, and a small one even in sign. The strain energy is roughly what the even swelling would release, and hasn't been taken off.", "known_errors": "We found no sound measurement for this sort of guest and host, so these values are unchecked. In tests, a still finer mesh moved solution and binding energies by up to 0.07 eV (6%) in eight cases, harder datasets at 600 eV by up to 0.04 eV (1%) in six, and a self-consistent density moved five solution energies by up to 0.03 eV (1%). Seventeen metals' vacancies were within 3% of a second program's. The fine mesh's own correction can be 0.6 eV (20 to 60%), so the other methods, which borrow it, aren't wholly independent. The cell's size wasn't tested. Relaxation volumes come from the coarse mesh, and were up to 12% off for five interstitials, and probably about 20% for copper's vacancy, though one doubtful test gave 50%.", "doubts": ["In tests with spin in another program, r²SCAN gave this crystal moments, alone or around a vacancy, which are probably an error of that functional. These runs leave them out.", "Some of these results are doubtful; see the notes after them."], "host": {"name": "Pt", "structure": "face-centred cubic", "space_group": "Fm-3m (225)", "r²SCAN lattice constants, Å": [3.944, 3.944, 3.944], "r²SCAN bulk modulus, under a uniform stretch with no relaxation, GPa": 271, "supercell": "108 sites, about 12 Å or more from their images"}, "forms": {"as an interstitial": {"solution energy, eV": {"from Br₂ gas": {"static": {"r²SCAN": 6.74, "r²SCAN+rVV10": 6.76, "PBEsol": 6.88, "RPBE": 6.57}, "with zero-point energies": {"r²SCAN": 6.78, "r²SCAN+rVV10": 6.81, "PBEsol": 6.92, "RPBE": 6.61}}, "from HBr, leaving H₂": {"static": {"r²SCAN": 7.28, "r²SCAN+rVV10": 7.3, "PBEsol": 7.41, "RPBE": 7.04}, "with zero-point energies": {"r²SCAN": 7.3, "r²SCAN+rVV10": 7.32, "PBEsol": 7.43, "RPBE": 7.07}}}, "agreement": "r²SCAN, r²SCAN+rVV10, PBEsol and RPBE put the static solution energy from Br₂ gas from 6.57 to 6.88 eV, a spread of 5% of r²SCAN's value.", "log₁₀ of the solubility in this form": {"under Br₂": {"100 °C": {"r²SCAN": -96.5, "r²SCAN+rVV10": -96.9, "PBEsol": -98.4, "RPBE": -94.3}, "400 °C": {"r²SCAN": -55.7, "r²SCAN+rVV10": -56.0, "PBEsol": -56.8, "RPBE": -54.5}, "800 °C": {"r²SCAN": -36.8, "r²SCAN+rVV10": -36.9, "PBEsol": -37.4, "RPBE": -36.0}}, "under HBr and H₂": {"100 °C": {"r²SCAN": -104.2, "r²SCAN+rVV10": -104.5, "PBEsol": -106.0, "RPBE": -101.1}, "400 °C": {"r²SCAN": -60.2, "r²SCAN+rVV10": -60.4, "PBEsol": -61.2, "RPBE": -58.5}, "800 °C": {"r²SCAN": -39.7, "r²SCAN+rVV10": -39.8, "PBEsol": -40.3, "RPBE": -38.7}}}, "r²SCAN's lowest form": {"form": "The guest lies 1.7 Å from the nearest site, which is one of Pt.", "guest's nearest atoms' distances, Å": {"Pt": [2.23, 2.23, 2.23, 2.23]}, "guest's Bader charge, e": 0.24, "guest's Bader volume, Å³": 12.9, "quanta of the guest's vibrations, meV": [36, 36, 36], "relaxation volume, Å³": 31.9, "strain energy of the fixed cell, eV": 0.52, "atoms around the guest (x y z from it, Å)": "Pt -1.29 -1.29 1.29; Pt 1.29 -1.29 -1.29; Pt -1.29 1.29 -1.29; Pt 1.29 1.29 1.29; Pt -0.98 -2.98 -0.98; Pt 0.98 -2.98 0.98; Pt -2.98 -0.98 -0.98; Pt -0.98 -0.98 -2.98; Pt 0.98 -0.98 2.98; Pt 2.98 -0.98 0.98; Pt -2.98 0.98 0.98; Pt -0.98 0.98 2.98; Pt 0.98 0.98 -2.98; Pt 2.98 0.98 -0.98; Pt -0.98 2.98 0.98; Pt 0.98 2.98 -0.98"}}, "at a vacancy": {"lone vacancy's formation energy, eV": {"r²SCAN": 0.59, "r²SCAN+rVV10": 0.74, "PBEsol": 0.83, "RPBE": 0.54}, "solution energy, with the making of the vacancy, eV": {"from Br₂ gas": {"static": {"r²SCAN": 2.85, "r²SCAN+rVV10": 2.72, "PBEsol": 2.55, "RPBE": 2.94}, "with zero-point energies": {"r²SCAN": 2.87, "r²SCAN+rVV10": 2.73, "PBEsol": 2.56, "RPBE": 2.95}}, "from HBr, leaving H₂": {"static": {"r²SCAN": 3.39, "r²SCAN+rVV10": 3.25, "PBEsol": 3.08, "RPBE": 3.41}, "with zero-point energies": {"r²SCAN": 3.39, "r²SCAN+rVV10": 3.25, "PBEsol": 3.07, "RPBE": 3.41}}}, "binding energy, eV": {"static": {"r²SCAN": 4.47, "r²SCAN+rVV10": 4.78, "PBEsol": 5.16, "RPBE": 4.16}, "with zero-point energies": {"r²SCAN": 4.5, "r²SCAN+rVV10": 4.81, "PBEsol": 5.2, "RPBE": 4.2}}, "agreement": "r²SCAN, r²SCAN+rVV10, PBEsol and RPBE put the static binding energy from 4.16 to 5.16 eV, a spread of 22% of r²SCAN's value.", "log₁₀ of the vacancies per host atom that would trap half of the guests": {"100 °C": {"r²SCAN": -62.3, "r²SCAN+rVV10": -66.5, "PBEsol": -71.6, "RPBE": -58.2}, "400 °C": {"r²SCAN": -35.3, "r²SCAN+rVV10": -37.7, "PBEsol": -40.5, "RPBE": -33.0}, "800 °C": {"r²SCAN": -22.8, "r²SCAN+rVV10": -24.3, "PBEsol": -26.1, "RPBE": -21.4}}, "log₁₀ of the solubility in this form, with vacancies in equilibrium": {"under Br₂": {"100 °C": {"r²SCAN": -42.2, "r²SCAN+rVV10": -40.4, "PBEsol": -38.0, "RPBE": -43.3}, "400 °C": {"r²SCAN": -24.8, "r²SCAN+rVV10": -23.8, "PBEsol": -22.5, "RPBE": -25.5}, "800 °C": {"r²SCAN": -16.7, "r²SCAN+rVV10": -16.1, "PBEsol": -15.3, "RPBE": -17.1}}, "under HBr and H₂": {"100 °C": {"r²SCAN": -49.9, "r²SCAN+rVV10": -48.0, "PBEsol": -45.6, "RPBE": -50.2}, "400 °C": {"r²SCAN": -29.3, "r²SCAN+rVV10": -28.2, "PBEsol": -26.9, "RPBE": -29.5}, "800 °C": {"r²SCAN": -19.6, "r²SCAN+rVV10": -19.0, "PBEsol": -18.1, "RPBE": -19.8}}}, "in r²SCAN": {"form": "The guest is on a site of Pt, 0.47 Å from its centre.", "guest's nearest atoms' distances, Å": {"Pt": [2.53, 2.53, 2.53, 2.88, 2.88, 2.88, 2.88, 2.88, 2.88, 3.16, 3.16, 3.16]}, "guest's Bader charge, e": 0.05, "guest's Bader volume, Å³": 15.1, "quanta of the guest's vibrations, meV": [13, 13, 17], "relaxation volume, Å³": 6.9, "strain energy of the fixed cell, eV": 0.02, "atoms around the guest (x y z from it, Å)": "Pt 1.78 0.31 1.78; Pt -0.31 -1.78 1.78; Pt 1.78 -1.78 -0.31; Pt 1.73 0.28 -2.28; Pt -2.28 0.28 1.73; Pt -0.28 2.28 1.73; Pt 1.73 2.28 -0.28; Pt -0.28 -1.73 -2.28; Pt -2.28 -1.73 -0.28; Pt -2.23 0.27 -2.23; Pt -0.27 2.23 -2.23; Pt -2.23 2.23 -0.27"}}}, "notes_on_the_results": {"doubts": ["The fixed cell holds 0.52 eV of strain with the lowest interstitial, and in a larger one its energy would probably be lower by half of that or more."]}, "run_times": ["a perfect crystal, relaxed in r²SCAN in VASP, 3 runs (1 atoms): 50 to 105 s each on 32 vCPUs (AMD EPYC).", "a perfect crystal, relaxed in PBEsol in VASP, 2 runs (1 atoms): 38 to 56 s each on 32 vCPUs (AMD EPYC).", "a perfect crystal, relaxed in RPBE in VASP, 2 runs (1 atoms): 44 to 72 s each on 32 vCPUs (AMD EPYC).", "a perfect crystal, relaxed in r²SCAN+rVV10 in VASP, 2 runs (1 atoms): 81 to 87 s each on 32 vCPUs (AMD EPYC).", "a reference gas, relaxed in r²SCAN in VASP, with its vibrations, 3 runs (2 atoms): 171 to 225 s each on 16 vCPUs (AMD EPYC).", "a reference gas, relaxed in PBEsol in VASP, with its vibrations, 3 runs (2 atoms): 78 to 195 s each on 16 vCPUs (AMD EPYC).", "a reference gas, relaxed in RPBE in VASP, with its vibrations, 3 runs (2 atoms): 80 to 177 s each on 16 vCPUs (AMD EPYC).", "a reference gas, relaxed in r²SCAN+rVV10 in VASP, with its vibrations, 3 runs (2 atoms): 389 to 766 s each on 16 vCPUs (AMD EPYC).", "single points in r²SCAN and r²SCAN+rVV10 in VASP, with Bader charges by critic2, and r²SCAN's levels on the fine mesh, 5 runs (107 to 109 atoms): 2,286 to 5,316 s each on 32 vCPUs (AMD EPYC).", "a PBEsol single point in VASP, on the coarse mesh, 5 runs (107 to 109 atoms): 779 to 1,124 s each on 16 vCPUs (AMD EPYC, Intel Xeon).", "a RPBE single point in VASP, on the coarse mesh, 5 runs (107 to 109 atoms): 695 to 1,742 s each on 16 vCPUs (AMD EPYC).", "a search for forms and paths with the learned potential PET-OMat-S 1.0, which only proposes structures (109 atoms): 392 s on 8 vCPUs (Intel Xeon).", "a search for forms and paths with the learned potential PET-MAD-S 1.6, which only proposes structures (109 atoms): 555 s on 8 vCPUs (Intel Xeon).", "the choice of the next runs, with any further paths from the learned potential PET-OMat-S 1.0, 7 runs: 2 to 22 s each on 4 vCPUs (AMD EPYC, Intel Xeon).", "a r²SCAN single point in VASP, to screen a proposed structure, 14 runs (107 to 109 atoms): 768 to 4,654 s each on 16 vCPUs (AMD EPYC, Intel Xeon).", "a r²SCAN relaxation in VASP, with the guest's force constants, 4 runs (108 to 109 atoms): 1,633 to 5,658 s each on 32 vCPUs (AMD EPYC, Intel Xeon).", "a r²SCAN search for a saddle in VASP, with the guest's force constants and a descent to its ends, 3 runs (109 atoms): 4,365 to 10,570 s each on 32 vCPUs (AMD EPYC, Intel Xeon).", "a r²SCAN search for a saddle in VASP, from an elastic band, with the guest's force constants and a descent to its ends (109 atoms): 14,663 s on 32 vCPUs (AMD EPYC).", "PBEsol single points in VASP, with and without spin, 3 runs (108 to 109 atoms): 1,862 to 2,236 s each on 16 vCPUs (AMD EPYC).", "a search for single sites' forms with the learned potential PET-MAD-S 1.6, which only proposes structures (107 atoms): 310 s on 4 vCPUs (AMD EPYC).", "a search for single sites' forms with the learned potential PET-OMat-S 1.0, which only proposes structures (107 atoms): 157 s on 4 vCPUs (AMD EPYC).", "a r²SCAN relaxation in VASP (107 atoms): 834 s on 32 vCPUs (Intel Xeon).", "a search for the guest's forms at a vacancy with the learned potential PET-OMat-S 1.0, which only proposes structures (108 atoms): 116 s on 8 vCPUs (Intel Xeon).", "a search for the guest's forms at a vacancy with the learned potential PET-MAD-S 1.6, which only proposes structures (108 atoms): 380 s on 8 vCPUs (AMD EPYC)."]}